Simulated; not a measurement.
{"material": "I4₁/amd HfSiO₄(100) on F-43m ZnTe(110)", "family": "junctions of semiconductors and insulators", "design": {"substrate": "ZnTe", "film": "HfSiO4", "fit": 1}, "method": "One abrupt interface between two stoichiometric slabs in vacuum, at 0 K, with the film strained to the substrate. Indices are on the axes of each space group's standard setting. Each crystal was relaxed beforehand in r²SCAN+rVV10 in VASP. The learned potential PET-MAD ranked its faces and endings, and with D3 chose the arrangement, and but for magnetic metals and some other magnets set the film's thinning and inner displacements and each slab's far face, which DFT holds as they are. r²SCAN+rVV10 in our DFT code (PAW, 480 eV, dipole correction) relaxed up to 6 Å on each side of the interface, and the same atoms of each slab alone, for up to three pairs of endings. The values are those of the pair with the highest work of separation less the cost of its two cuts, which is the potential's less what the bare slabs gain in DFT. Band edges are those of the unstrained bulk crystals in HSE06, plus any spin–orbit shift from r²SCAN in VASP, lined up by the atoms' potentials in each slab's middle, and followed to the interface along any field there.", "check_against_measurements": {"summary": "The valence offsets were compared with published measurements on 103 pairs, whatever face was measured, and the conduction offsets on 40, many of them derived from measured gaps. They were 0.91 and 0.93 eV off (root mean square). Half of the valence offsets were within 0.38 eV, but 19 missed by over 1 eV, and the worst by 3.9 eV. Sorted afterwards, those with a face that is said to be made neutral by a partly filled plane, or with a warning of a field, did no better than predicting no change, and those with a gap of over 6 eV were about 1.2 eV off. The work and the dipole are unchecked. About a fifth of the library was added after this comparison: most of its magnets, ordered alloys and semimetals, every crystal of over 24 atoms, and those with Pr, Nd or a noble gas.", "properties": {"valence offset": {"bar": "missed, with a mean error in a change of 0.92 eV, against a bar of 0.35 and 1.76 for predicting no change", "least_change_taken_as_resolved": "0.95 eV"}, "conduction offset": {"bar": "missed, with a mean error in a change of 0.70 eV, against a bar of 0.35 and 1.42 for predicting no change", "least_change_taken_as_resolved": "0.95 eV"}}}, "known_limit": "Our DFT code often warns that a k-mesh, which is shifted off Γ, lacks the crystal's symmetry. For 107 bulk crystals with that warning, the HSE06 gaps were within 0.1 eV of VASP's. Its effect on the slabs is untested.", "warnings": ["Nothing tests how far the two crystals would react in time, or whether this interface could be grown. Other faces, endings or oxygen contents can give very different values."], "substrate": {"formula": "ZnTe", "space_group": "F-43m", "lattice_lengths_A": [6.085, 6.085, 6.085], "face": "(110)", "cells_in_the_ending": 1, "outer_planes_before_relaxing": "ZnTe, ZnTe at 2.2 Å", "on_the_relaxed_bare_face": "each element's outermost atom lies at a depth of 0.0 Å for Te and 0.7 Å for Zn", "hse06_gap_eV": 2.03, "r2scan_rvv10_gap_without_spin_orbit_coupling_eV": 1.83, "spin_orbit_coupling_included": true, "bare_ionisation_energy_eV": 5.37, "bare_electron_affinity_eV": 3.34}, "film": {"formula": "HfSiO4", "space_group": "I4_1/amd", "lattice_lengths_A": [6.557, 6.557, 5.963], "face": "(100)", "cells_in_the_ending": 1, "outer_planes_before_relaxing": "O₂, Hf₂Si₂O₄ at 1.2 Å, O₂ at 2.4 Å", "on_the_relaxed_bare_face": "each element's outermost atom lies at a depth of 0.0 Å for O, 1.0 Å for Si and 1.2 Å for Hf", "note": "The lattice lengths are the unstrained crystal's, and the bare levels the strained film's.", "hse06_gap_eV": 7.29, "r2scan_rvv10_gap_without_spin_orbit_coupling_eV": 6.06, "spin_orbit_coupling_included": true, "bare_ionisation_energy_eV": 9.13, "bare_electron_affinity_eV": 1.84}, "fit": "2 cells of HfSiO₄(100) on 3 of ZnTe(110), with [001] along [001], in 78.6 Å² and 198 atoms; the film is strained by +2.1% and −1.6% in the plane and −0.3% along its normal", "values": {"valence_offset_eV": -3.9, "conduction_offset_eV": 1.35, "work_of_separation_J_per_m2": 0.74, "shortest_distance_across_A": 2.04, "interface_dipole_eV": -0.14, "alignment": "straddling (type I), with the lower conduction edge in ZnTe and the higher valence edge in ZnTe"}, "standard_errors": {}, "definitions": {"valence_offset_eV": "The film's valence edge less the substrate's.", "conduction_offset_eV": "The film's conduction edge less the substrate's.", "work_of_separation_J_per_m2": "The energy to part the interface into two relaxed slabs, with the film still strained.", "shortest_distance_across_A": "The shortest distance between an atom of the substrate and one of the film.", "interface_dipole_eV": "How far joining raises the film's levels against the substrate's, from where a common vacuum level puts them."}, "search": ["the learned potential PET-MAD, with D3's dispersion, relaxed 32 placings, and has a work of separation of 0.76 J/m² for this one", "ZnTe ends, before relaxing and in one cell of its face, in ZnTe, ZnTe at 2.2 Å", "HfSiO₄ ends, before relaxing and in one cell of its face, in O₂, Hf₂Si₂O₄ at 1.2 Å, O₂ at 2.4 Å"], "other_endings": [], "bonding": "shortest distance across 2.04 Å (O–Zn, the film's atom first); contacts within 1.17 times their covalent radii and 0.7 Å of both atoms' shortest: O–Zn 3.8 per nm² at 2.04–2.05 Å, Hf–Te 3.8 per nm² at 3.15–3.21 Å", "structure": {"cell_A": [[0.0, 6.085, 0.0], [-12.909, 0.0, 0.0], [0.0, 0.0, 51.2]], "symbols": "Zn Te Zn Te Zn Te Zn Te Zn Te Zn Te Zn Te Zn Te Zn Te Zn Te Zn Te Zn Te Zn Te Zn Te Zn Te Zn Te Zn Te Zn Te Zn Te Zn Te Zn Te Zn Te Zn Te Zn Te Zn Te Zn Te Zn Te O O Hf Hf Si Si O O O O O O O O Hf Hf Si Si O O O O O O O O Hf Hf Si Si O O O O O O O O Hf Hf Si Si O O O O O O O O Hf Hf Si Si O O O O O O O O Hf Hf Si Si O O O O O O O O Hf Hf Si Si O O O O O O O O Hf Hf Si Si O O O O O O O O Hf Hf Si Si O O O O O O O O Hf Hf Si Si O O O O O O O O Hf Hf Si Si O O O O O O O O Hf Hf Si Si O O O O O O", "substrate_atoms": 54, "positions_from_the_learned_potential_A": [[-8.61, 5.62, 7.43], [-6.46, 4.4, 6.71], [-6.46, 3.06, 8.97], [-8.61, 1.53, 9.07], [-8.61, 6.07, 11.22], [-6.45, 4.55, 11.17], [-6.45, 3.04, 13.34], [-8.61, 1.52, 13.34], [-8.61, 0.0, 15.49], [-6.45, 4.56, 15.49], [-6.45, 3.04, 17.64], [-8.61, 1.52, 17.64], [-8.6, 6.05, 19.78], [-6.44, 4.57, 19.77], [-6.44, 3.04, 21.92], [-8.6, 1.55, 21.86], [-8.6, 0.13, 24.02], [-6.52, 4.5, 24.04], [-4.31, 5.62, 7.43], [-2.15, 4.4, 6.71], [-2.15, 3.06, 8.97], [-4.31, 1.53, 9.07], [-4.3, 6.07, 11.22], [-2.15, 4.55, 11.17], [-2.15, 3.04, 13.34], [-4.3, 1.52, 13.34], [-4.3, 0.0, 15.49], [-2.15, 4.56, 15.49], [-2.15, 3.04, 17.64], [-4.3, 1.52, 17.64], [-4.29, 0.01, 19.82], [-2.15, 4.57, 19.78], [-2.15, 3.09, 21.97], [-4.29, 1.56, 21.95], [-4.37, 6.09, 24.04], [-2.14, 4.58, 24.08], [-0.01, 5.62, 7.43], [-10.76, 4.4, 6.71], [-10.76, 3.06, 8.97], [-0.0, 1.53, 9.07], [-12.91, 6.07, 11.22], [-10.76, 4.55, 11.17], [-10.76, 3.04, 13.34], [0.0, 1.52, 13.34], [0.0, 0.0, 15.49], [-10.76, 4.56, 15.49], [-10.76, 3.04, 17.64], [0.0, 1.52, 17.64], [-0.01, 0.01, 19.82], [-10.77, 4.57, 19.77], [-10.76, 3.04, 21.92], [-0.01, 1.56, 21.95], [-12.83, 0.01, 24.04], [-10.68, 4.5, 24.04], [-2.13, 3.57, 44.49], [-5.36, 4.54, 44.49], [-5.36, 0.16, 43.27], [-2.13, 1.85, 43.27], [-2.13, 4.78, 43.45], [-5.36, 3.33, 43.45], [-3.3, 5.95, 43.46], [-4.19, 2.16, 43.45], [-0.96, 5.94, 43.45], [-0.08, 2.16, 43.46], [-5.36, 4.32, 42.1], [-2.13, 3.78, 42.1], [-11.82, 0.65, 41.26], [-2.13, 1.37, 41.26], [-2.13, 3.32, 40.06], [-11.81, 4.78, 40.06], [-11.82, 1.75, 40.05], [-2.13, 0.27, 40.05], [-0.1, 2.85, 40.05], [-0.93, 5.25, 40.05], [-4.16, 2.84, 40.05], [-3.33, 5.26, 40.05], [-2.11, 1.34, 38.84], [-11.83, 0.68, 38.84], [-2.15, 3.73, 38.0], [-11.79, 4.38, 38.0], [-11.81, 0.26, 36.78], [-2.14, 1.76, 36.78], [-2.13, 4.8, 36.78], [-11.82, 3.3, 36.78], [-3.32, 5.91, 36.78], [-4.17, 2.2, 36.78], [-0.92, 5.89, 36.79], [-0.11, 2.21, 36.79], [-5.34, 4.38, 35.57], [-2.15, 3.73, 35.57], [-11.84, 0.68, 34.73], [-2.11, 1.34, 34.73], [-2.13, 3.3, 33.52], [-11.82, 4.81, 33.52], [-11.81, 1.76, 33.51], [-2.13, 0.26, 33.51], [-0.09, 2.86, 33.51], [-0.95, 5.24, 33.51], [-4.15, 2.85, 33.52], [-3.34, 5.25, 33.52], [-2.11, 1.34, 32.3], [-11.83, 0.68, 32.3], [-2.15, 3.73, 31.46], [-11.79, 4.38, 31.46], [-11.82, 0.27, 30.25], [-2.13, 1.77, 30.26], [-2.14, 4.8, 30.24], [-11.8, 3.3, 30.26], [-3.33, 5.9, 30.24], [-4.17, 2.2, 30.24], [-0.93, 5.89, 30.24], [-0.1, 2.21, 30.24], [-5.37, 4.38, 29.04], [-2.14, 3.71, 29.03], [-11.81, 0.69, 28.17], [-2.13, 1.35, 28.22], [-2.13, 3.26, 26.97], [-5.35, 4.82, 27.03], [-5.34, 1.74, 26.92], [-2.13, 0.3, 26.96], [-0.06, 2.93, 26.89], [-0.94, 5.25, 27.01], [-4.2, 2.92, 26.89], [-3.32, 5.25, 27.01], [-2.13, 1.43, 25.82], [-5.24, 0.62, 25.76], [-8.59, 3.57, 44.49], [-11.81, 4.54, 44.49], [-11.81, 0.16, 43.27], [-8.59, 1.85, 43.27], [-8.59, 4.78, 43.45], [-11.81, 3.33, 43.45], [-9.75, 5.95, 43.46], [-10.64, 2.16, 43.45], [-7.42, 5.94, 43.45], [-6.53, 2.16, 43.46], [-11.81, 4.32, 42.1], [-8.59, 3.78, 42.1], [-5.36, 0.65, 41.26], [-8.59, 1.37, 41.26], [-8.59, 3.32, 40.06], [-5.36, 4.78, 40.06], [-5.36, 1.75, 40.05], [-8.58, 0.27, 40.05], [-6.56, 2.85, 40.05], [-7.39, 5.25, 40.05], [-10.61, 2.84, 40.05], [-9.79, 5.26, 40.05], [-8.57, 1.34, 38.84], [-5.38, 0.68, 38.84], [-8.61, 3.73, 38.0], [-5.33, 4.38, 38.0], [-5.35, 0.26, 36.78], [-8.59, 1.76, 36.78], [-8.58, 4.8, 36.78], [-5.36, 3.3, 36.78], [-9.77, 5.91, 36.78], [-10.63, 2.2, 36.78], [-7.38, 5.89, 36.79], [-6.57, 2.21, 36.79], [-11.79, 4.38, 35.57], [-8.61, 3.73, 35.57], [-5.38, 0.68, 34.73], [-8.56, 1.34, 34.73], [-8.58, 3.3, 33.52], [-5.36, 4.81, 33.52], [-5.36, 1.76, 33.51], [-8.59, 0.26, 33.51], [-6.54, 2.86, 33.51], [-7.4, 5.24, 33.51], [-10.6, 2.85, 33.52], [-9.79, 5.25, 33.52], [-8.57, 1.34, 32.3], [-5.38, 0.68, 32.3], [-8.61, 3.73, 31.46], [-5.33, 4.38, 31.46], [-5.35, 0.27, 30.25], [-8.59, 1.75, 30.27], [-8.59, 4.81, 30.26], [-5.36, 3.3, 30.26], [-9.78, 5.9, 30.23], [-10.61, 2.2, 30.24], [-7.39, 5.89, 30.24], [-6.56, 2.21, 30.24], [-11.8, 4.38, 29.03], [-8.59, 3.7, 29.05], [-5.36, 0.69, 28.17], [-8.59, 1.35, 28.18], [-8.59, 3.26, 27.07], [-11.82, 4.82, 27.02], [-11.83, 1.75, 26.92], [-8.59, 0.24, 26.99], [-6.57, 2.82, 26.96], [-7.4, 5.2, 27.05], [-10.6, 2.82, 26.96], [-9.77, 5.2, 27.05], [-8.59, 1.23, 25.71], [-11.94, 0.62, 25.76]], "relaxed_positions_A": [[-8.61, 5.62, 7.43], [-6.46, 4.4, 6.71], [-6.46, 3.06, 8.97], [-8.61, 1.53, 9.07], [-8.61, 6.07, 11.22], [-6.45, 4.55, 11.17], [-6.45, 3.04, 13.34], [-8.61, 1.52, 13.34], [-8.61, 0.0, 15.49], [-6.45, 4.56, 15.49], [-6.45, 3.04, 17.64], [-8.61, 1.52, 17.64], [-8.6, 6.05, 19.77], [-6.44, 4.57, 19.78], [-6.45, 3.03, 21.9], [-8.6, 1.54, 21.87], [-8.6, 0.13, 24.03], [-6.53, 4.47, 24.06], [-4.31, 5.62, 7.43], [-2.15, 4.4, 6.71], [-2.15, 3.06, 8.97], [-4.31, 1.53, 9.07], [-4.3, 6.07, 11.22], [-2.15, 4.55, 11.17], [-2.15, 3.04, 13.34], [-4.3, 1.52, 13.34], [-4.3, 0.0, 15.49], [-2.15, 4.56, 15.49], [-2.15, 3.04, 17.64], [-4.3, 1.52, 17.64], [-4.29, 0.01, 19.81], [-2.15, 4.56, 19.8], [-2.15, 3.07, 21.97], [-4.29, 1.54, 21.96], [-4.39, 6.06, 24.03], [-2.14, 4.56, 24.1], [-0.01, 5.62, 7.43], [-10.76, 4.4, 6.71], [-10.76, 3.06, 8.97], [-0.0, 1.53, 9.07], [-12.91, 6.07, 11.22], [-10.76, 4.55, 11.17], [-10.76, 3.04, 13.34], [0.0, 1.52, 13.34], [0.0, 0.0, 15.49], [-10.76, 4.56, 15.49], [-10.76, 3.04, 17.64], [0.0, 1.52, 17.64], [-0.01, 0.01, 19.81], [-10.77, 4.57, 19.78], [-10.76, 3.03, 21.9], [-0.01, 1.54, 21.96], [-12.81, -0.02, 24.03], [-10.67, 4.47, 24.06], [-2.13, 3.57, 44.51], [-5.36, 4.55, 44.51], [-5.36, 0.17, 43.29], [-2.13, 1.86, 43.29], [-2.13, 4.78, 43.47], [-5.36, 3.34, 43.47], [-3.3, 5.95, 43.48], [-4.19, 2.17, 43.47], [-0.96, 5.95, 43.47], [-0.08, 2.17, 43.47], [-5.36, 4.33, 42.12], [-2.13, 3.79, 42.12], [-11.82, 0.66, 41.28], [-2.13, 1.38, 41.28], [-2.13, 3.33, 40.08], [-11.81, 4.79, 40.08], [-11.82, 1.76, 40.07], [-2.13, 0.28, 40.07], [-0.1, 2.86, 40.07], [-0.94, 5.26, 40.07], [-4.16, 2.85, 40.07], [-3.33, 5.27, 40.07], [-2.11, 1.35, 38.86], [-11.84, 0.69, 38.86], [-2.16, 3.73, 38.02], [-11.79, 4.39, 38.02], [-11.81, 0.26, 36.8], [-2.14, 1.77, 36.8], [-2.13, 4.81, 36.8], [-11.82, 3.31, 36.8], [-3.32, 5.92, 36.8], [-4.18, 2.21, 36.8], [-0.92, 5.9, 36.81], [-0.11, 2.22, 36.81], [-5.34, 4.39, 35.59], [-2.15, 3.73, 35.59], [-11.84, 0.69, 34.75], [-2.11, 1.34, 34.75], [-2.13, 3.31, 33.53], [-11.82, 4.81, 33.53], [-11.81, 1.77, 33.53], [-2.14, 0.27, 33.53], [-0.09, 2.87, 33.53], [-0.95, 5.25, 33.53], [-4.15, 2.86, 33.54], [-3.34, 5.26, 33.54], [-2.11, 1.35, 32.32], [-11.84, 0.69, 32.32], [-2.16, 3.73, 31.48], [-11.79, 4.39, 31.48], [-11.82, 0.28, 30.26], [-2.13, 1.78, 30.27], [-2.14, 4.81, 30.25], [-11.81, 3.31, 30.27], [-3.33, 5.91, 30.26], [-4.17, 2.21, 30.26], [-0.93, 5.9, 30.27], [-0.1, 2.22, 30.26], [-5.37, 4.4, 29.05], [-2.14, 3.71, 29.05], [-11.82, 0.71, 28.2], [-2.13, 1.35, 28.25], [-2.13, 3.27, 26.97], [-5.35, 4.84, 27.03], [-5.34, 1.75, 26.93], [-2.13, 0.3, 26.98], [-0.06, 2.94, 26.91], [-0.94, 5.25, 27.04], [-4.21, 2.94, 26.91], [-3.33, 5.26, 27.04], [-2.13, 1.45, 25.85], [-5.23, 0.62, 25.78], [-8.59, 3.57, 44.51], [-11.81, 4.55, 44.51], [-11.81, 0.17, 43.29], [-8.59, 1.86, 43.29], [-8.59, 4.78, 43.47], [-11.81, 3.34, 43.47], [-9.76, 5.95, 43.48], [-10.65, 2.17, 43.47], [-7.42, 5.95, 43.47], [-6.53, 2.17, 43.47], [-11.81, 4.33, 42.12], [-8.59, 3.79, 42.12], [-5.36, 0.66, 41.28], [-8.59, 1.38, 41.28], [-8.59, 3.33, 40.08], [-5.36, 4.79, 40.08], [-5.36, 1.76, 40.07], [-8.58, 0.28, 40.07], [-6.56, 2.86, 40.07], [-7.39, 5.26, 40.07], [-10.61, 2.85, 40.07], [-9.79, 5.27, 40.07], [-8.57, 1.35, 38.86], [-5.38, 0.69, 38.86], [-8.61, 3.73, 38.02], [-5.34, 4.39, 38.02], [-5.35, 0.26, 36.8], [-8.59, 1.77, 36.8], [-8.58, 4.81, 36.8], [-5.36, 3.31, 36.8], [-9.77, 5.92, 36.8], [-10.63, 2.21, 36.8], [-7.38, 5.9, 36.81], [-6.57, 2.22, 36.81], [-11.8, 4.39, 35.59], [-8.61, 3.73, 35.59], [-5.38, 0.69, 34.75], [-8.56, 1.34, 34.75], [-8.58, 3.31, 33.53], [-5.37, 4.81, 33.53], [-5.36, 1.77, 33.53], [-8.59, 0.27, 33.53], [-6.54, 2.87, 33.53], [-7.4, 5.25, 33.53], [-10.61, 2.86, 33.54], [-9.8, 5.26, 33.54], [-8.57, 1.35, 32.32], [-5.38, 0.69, 32.32], [-8.61, 3.73, 31.48], [-5.34, 4.39, 31.48], [-5.35, 0.28, 30.26], [-8.59, 1.76, 30.28], [-8.59, 4.81, 30.27], [-5.36, 3.31, 30.27], [-9.79, 5.91, 30.25], [-10.61, 2.21, 30.27], [-7.39, 5.9, 30.26], [-6.57, 2.22, 30.27], [-11.8, 4.4, 29.05], [-8.59, 3.7, 29.07], [-5.36, 0.71, 28.2], [-8.59, 1.36, 28.21], [-8.59, 3.26, 27.07], [-11.82, 4.84, 27.03], [-11.84, 1.75, 26.93], [-8.59, 0.25, 27.01], [-6.58, 2.82, 26.99], [-7.4, 5.21, 27.09], [-10.6, 2.82, 26.99], [-9.77, 5.21, 27.09], [-8.59, 1.25, 25.74], [-11.95, 0.62, 25.78]], "largest_force_eV_per_A": 0.039}, "run_times": ["structure search with the learned potential PET-MAD and D3 (198 atoms): 596 s on 16 vCPUs (AMD EPYC).", "r²SCAN+rVV10 potentials and edges of a bulk crystal in our DFT code, 2 runs (2 to 12 atoms): 4 to 7 s each on 16 vCPUs (AMD EPYC).", "HSE06 band edges of a bulk crystal in our DFT code, 2 runs (2 to 12 atoms): 26 to 29 s each on 16 vCPUs (Intel Xeon).", "r²SCAN+rVV10 relaxation of a slab in our DFT code, 3 runs (54 to 198 atoms): 74 to 1,624 s each on 16 vCPUs (AMD EPYC).", "r²SCAN+rVV10 single point of a slab in our DFT code, 3 runs (54 to 198 atoms): 31 to 331 s each on 16 vCPUs (AMD EPYC)."]}